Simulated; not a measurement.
{"property": "local vibrational modes of a defect", "host": "4H-SiC", "formula": "SiC", "defect": "As on a site of Si paired with P on a site of Si", "symbol": "As_Si–P_Si", "charge": "0", "space_group_of_the_host": "P6_3mc", "series": ["Local modes of P on a site of Si paired with another defect, in 4H-SiC", "Local modes of As_Si–P_Si in 4H-SiC, by charge", "Local modes of As_Si–P_Si(0) across hosts"], "method": "Every value is calculated by DFT, and not measured, in the plane-wave PAW program VASP 6.6.1, and is in the meta-GGA r²SCAN unless it's under another method's name. The cell has 96 sites, on the lattice of r²SCAN in our DFT code, with one mean-value k-point, a cutoff of 500 eV and the PAW files As_GW, C_GW_new, P_GW and Si. Each run began with a rough one in PBEsol. The form and spin that it starts from were the lowest at this charge in HSE06, in a search of many sites, shapes and spins in our DFT code, on an earlier build, in which this charge is stable for some Fermi levels. That leaves out states whose carrier spreads into the host's bands. Such a search misses a lower form in about 4% of cases. r²SCAN relaxed that start, and moved the light atom (P#1) by ±0.02 Å along three axes. The other force constants began as the perfect supercell's in r²SCAN, with guessed springs for new bonds. Those that a local mode needs were then calculated, by further moves along it, until at least 95% of it lay along calculated moves. That analysis is by our own code. To compare methods, the screened hybrid HSE06 and the GGAs PBEsol and RPBE were each set to relax the defect in that cell, and to move it there along the highest of those modes, up to three (only the highest of a degenerate set), allowing for a small change in their shape. All keep that one lattice. Each method's own would change its values. There is no dispersion term, spin–orbit coupling, temperature or zero-point expansion of the lattice.", "lab_check": "For modes of heavier atoms, r²SCAN passed a check against 45 measured lines in semiconductors, with none in an oxide. It found no mode for one. Its harmonic values of the rest were 2.0% off on average and 9% at worst, and its changes between defects in one host were 8% off, with the right sign in 269 of the 270 that were over 3%. HSE06 was about 2% off, and PBEsol and RPBE 3 to 4% too low. Over both H and heavier atoms, 45 isotope shifts were 4.6% off. Most of the measured lines were read in abstracts, reviews and tables, and no mode in a gap of the host's bands was among them.", "known_error": "In 95 defects in oxides, nitrides and other crystals with wide gaps, a cell of about twice this size changed local modes by 0.5% on average and 2.6% at most, but for one that relaxed otherwise. A 2×2×2 k-mesh changed those of about 120 defects by 0.2% on average and 3% at most. Harder PAW files at 950 eV changed 115 defects' modes by 0.5% on average and 7% at most. Moving every atom changed three defects' by at most 0.2%. A mode near a band's edge can count as local in one cell and not in another, and one can be missed if it's weakly localised, above all in a gap, or if it lies mostly on a displaced neighbour. Under 1,000 cm⁻¹ HSE06's values, which come from its forces, are now and then rough. ", "definitions": "A local mode here lies outside the perfect crystal's phonon bands (over 1% above their top, or in a gap and 2.5% clear of them), and has at least 30% of its kinetic energy on the light atoms and their neighbours. The defect's other atoms may have modes of their own, which are given apart, and only where they were calculated and lie over 2% above the bands. The point group is that of the atoms within about 3 Å of the defect, to 0.05 Å. Modes that it makes degenerate are given as one, at their mean, since the cell's shape and its k-points can split them, and can lower the point group too. Wavenumbers are harmonic unless they're called anharmonic, and are for each element's commonest isotope. Whether a mode shows in infrared absorption or Raman scattering isn't calculated. A light atom's force constants and own wavenumbers are with every other atom held, along its three principal axes, and aren't lines of a spectrum. Its quartiles are those of the wavenumbers among which its kinetic energy along that axis is shared once all atoms move. Inside the host's bands these are rough, since they rest mostly on the perfect crystal's force constants, and are no sharp lines. A small v is a vacancy.", "notes": ["In the search r²SCAN preferred a somewhat different structure, so in r²SCAN this one may be metastable.", "PBEsol has no values, as by our test it relaxed to another structure, or put the unpaired electrons elsewhere.", "RPBE has no value for a mode that may mix strongly with others in that method, or that it found unstable."], "structure_in_r²SCAN": {"shape": "One As lies on a 4-fold site of Si, with 4 C at 1.96 to 2.43 Å. One P lies on a 4-fold site of Si, with 4 C at 1.68 to 1.92 Å. Those two atoms are 3.25 Å apart.", "point_group": "Cs", "atoms_Å": {"P#1": "0.000 0.000 0.000", "C#2": "-0.271 0.155 1.651", "C#3": "0.119 1.689 -0.644", "C#4": "-1.405 -0.953 -0.648", "C#5": "1.584 -0.924 -0.584", "As#6": "1.662 -0.965 2.618", "Si#7": "1.653 -0.962 -2.502"}, "largest_force_left_eV/Å": 0.005}, "electrons_in_r²SCAN": {"net_spin_μB": 0, "least_gap_within_one_spin_at_the_k_point_eV": 0.83, "energies_of_other_net_spins_above_it_unrelaxed_eV": {"2 μB": 0.78}}, "top_of_the_host's_phonon_bands_in_r²SCAN": "956 cm⁻¹, from the force constants of a perfect cell of 160 sites. Those lack the long-range field of the longest longitudinal optical waves, which may lie higher, or in a gap. Without that field a gap among the optical bands can also close, and a mode in it then isn't listed.", "local_modes": [{"r²SCAN_wavenumber_cm⁻¹": 1065, "degeneracy": 1, "lies": "11% above the host's phonon bands", "motion": "It mainly stretches C#2–P#1.", "shares_of_its_kinetic_energy": {"C#2": 0.79, "P#1": 0.14}, "moves_for_a_longest_of_1": {"P#1": "0.04 -0.03 -0.26", "C#2": "-0.26 0.17 0.95", "C#3": "0.02 0.03 -0.04", "C#4": "-0.02 -0.03 -0.04"}, "changes_of_bonds_with_those_moves": {"P#1–C#2": 1.25}, "isotopes_in_r²SCAN": [{"change": "¹³C in place of ¹²C at C#2", "wavenumber_cm⁻¹": 1033, "shift_cm⁻¹": -32.8}], "by_method_cm⁻¹": {"r²SCAN": 1065, "HSE06": 1098}, "methods'_range_as_%_of_their_mean": 3.0}, {"r²SCAN_wavenumber_cm⁻¹": 650, "degeneracy": 1, "lies": "in the gap between the host's phonon bands, from 627 to 740 cm⁻¹", "motion": "It's mostly a motion of other atoms, with under a tenth of its kinetic energy on P#1.", "shares_of_its_kinetic_energy": {"C#5": 0.65, "Si#7": 0.06}, "moves_for_a_longest_of_1": {"P#1": "-0.07 0.04 0.05", "C#4": "0.06 -0.01 0.01", "C#5": "0.77 -0.44 -0.46", "Si#7": "-0.11 0.05 0.17"}, "changes_of_bonds_with_those_moves": {"P#1–C#5": 1.07}, "isotopes_in_r²SCAN": [{"change": "¹³C in place of ¹²C at C#5", "no_value": "It then mixes with other modes, or no longer counts as local."}], "by_method_cm⁻¹": {"r²SCAN": 650, "HSE06": 670}, "methods'_range_as_%_of_their_mean": 3.1}], "light_atoms_in_r²SCAN": [{"atom": "P#1", "neighbours_Å": {"C#2": 1.681, "C#3": 1.812, "C#4": 1.817, "C#5": 1.925}, "principal_axes": [{"axis": "0.00 -0.01 1.00", "force_constant_eV/Å²": 41.6, "own_wavenumber_cm⁻¹": 604, "quartiles_cm⁻¹": [340, 530, 640]}, {"axis": "0.47 0.88 0.01", "force_constant_eV/Å²": 30.7, "own_wavenumber_cm⁻¹": 519, "quartiles_cm⁻¹": [340, 430, 580]}, {"axis": "0.88 -0.47 -0.01", "force_constant_eV/Å²": 20.3, "own_wavenumber_cm⁻¹": 422, "quartiles_cm⁻¹": [290, 360, 470]}]}], "bonds_by_method_Å": {"P#1–C#2": {"r²SCAN": 1.681, "HSE06": 1.673, "RPBE": 1.792}}, "host_crystal": {"primitive_cell_Å": ["3.0779 0.0000 0.0000", "-1.5390 2.6655 0.0000", "0.0000 0.0000 10.0772"], "supercell_matrices": {"96 sites": [[4, 2, 0], [-2, 2, 0], [1, 2, 1]]}}, "run_times": ["r²SCAN relaxation, force constants and local modes, in VASP, in the small cell (96 atoms): 1,329 s on 16 vCPUs (Intel Xeon).", "HSE06 relaxation and displacements, in VASP, in the small cell (96 atoms): 1,428 s on 32 vCPUs (AMD EPYC).", "PBEsol relaxation and displacements, in VASP, in the small cell (96 atoms): 392 s on 16 vCPUs (Intel Xeon).", "RPBE relaxation and displacements, in VASP, in the small cell (96 atoms): 667 s on 16 vCPUs (Intel Xeon).", "r²SCAN single point at another spin, in VASP, in the small cell (96 atoms): 99 s on 16 vCPUs (AMD EPYC)."]}